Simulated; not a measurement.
{"material": "P4/mmm MnPd(110) on F-43m BeS(110)", "family": "metals on semiconductors and insulators", "design": {"substrate": "BeS", "film": "MnPd", "fit": 1}, "method": "One abrupt interface between two stoichiometric slabs in vacuum, at 0 K, with the film strained to the substrate. Indices are on the axes of each space group's standard setting. Each crystal was relaxed beforehand in r²SCAN+rVV10 in VASP. The learned potential PET-MAD ranked its faces and endings, and with D3 chose the arrangement, and but for magnetic metals and some other magnets set the film's thinning and inner displacements and each slab's far face, which DFT holds as they are. r²SCAN+rVV10 in our DFT code (PAW, 480 eV, dipole correction) relaxed up to 6 Å on each side of the interface, and the same atoms of each slab alone, for up to three pairs of endings. The values are those of the pair with the highest work of separation less the cost of its two cuts, which is the potential's less what the bare slabs gain in DFT. Band edges are those of the unstrained bulk crystals in HSE06, plus any spin–orbit shift from r²SCAN in VASP, lined up by the atoms' potentials in each slab's middle, and followed to the interface along any field there.", "check_against_measurements": {"summary": "The barriers were compared with published measurements on 249 pairs, whatever face was measured and with a pair's two barriers related by its measured gap, and were 0.45 eV off for electrons and 0.53 for holes (root mean square), with the largest misses on wide gaps. Their differences between two substrates under one metal beat predicting none, though for electrons only narrowly without the gaps of over 5 eV, but those between two metals on one substrate didn't: they were 0.44 eV off against 0.38, though 70% of those measured at 0.2 eV or more had the right sign. The works were compared with those of 62 pairs, mostly from liquid drops on ceramics or glass and then raised by 28% (the median by which the solid metals' calculated surface energies exceed their liquids' measured surface tensions), and were 0.76 J/m² too high on average, most of all on nitrides, SiC and diamond, and their differences were worse than predicting none (1.04 against 0.54 J/m²). The dipole is unchecked. Where two metals' barriers were calculated to differ by 0.65 eV or more, the measured difference was typically a third of that, so a ranking of metals is the calculation's, and may not hold in real contacts. The 25 electron barriers that were calculated at 0.6 eV or less, with 1.5 eV or more for holes, were 0.5 eV too low on average. About a fifth of the library was added after this comparison: most of its magnets, ordered alloys and semimetals, every crystal of over 24 atoms, and those with Pr, Nd or a noble gas. Eleven electron barriers with those metals, seven of them Cr's, were then 0.77 eV off, or 0.43 without Cr on BN, which was 2.2 eV too low. Three more were stopped unfinished.", "properties": {"electron barrier": {"bar": "missed, with an error in a change of substrate of 0.63 eV, against a bar of 0.40 and 1.31 for predicting no change", "least_change_taken_as_resolved": "0.65 eV"}, "hole barrier": {"bar": "missed, with an error in a change of substrate of 0.80 eV, against a bar of 0.40 and 1.71 for predicting no change", "least_change_taken_as_resolved": "0.8 eV"}}, "failed": {"a barrier's change between two metals on one substrate": "an error of 0.44 eV, against a bar of 0.40 and 0.38 for predicting no change", "work of separation": "an error in a change of 1.04 J/m², against a bar of 0.45 and 0.54 for predicting no change"}}, "known_limit": "Against measurements of liquid metals on crystals with a gap, this method's works of separation did worse than predicting no change. They are those of ideal, clean faces, and can be many times the measured ones, above all on diamond, SiC and nitrides. Our DFT code often warns that a k-mesh, which is shifted off Γ, lacks the crystal's symmetry. For 107 bulk crystals with that warning, the HSE06 gaps were within 0.1 eV of VASP's. Its effect on the slabs is untested.", "warnings": ["r²SCAN often makes a magnetic metal's moments too large, as it may MnPd's.", "Nothing tests how far the two crystals would react in time, or whether this interface could be grown. Other faces, endings or oxygen contents can give very different values."], "substrate": {"formula": "BeS", "space_group": "F-43m", "lattice_lengths_A": [4.865, 4.865, 4.865], "face": "(110)", "cells_in_the_ending": 1, "outer_planes_before_relaxing": "BeS, BeS at 1.7 Å", "on_the_relaxed_bare_face": "each element's outermost atom lies at a depth of 0.0 Å for S and 0.5 Å for Be", "hse06_gap_eV": 4.08, "r2scan_rvv10_gap_without_spin_orbit_coupling_eV": 3.53, "spin_orbit_coupling_included": false, "bare_ionisation_energy_eV": 7.18, "bare_electron_affinity_eV": 3.1}, "film": {"formula": "MnPd", "space_group": "P4/mmm", "lattice_lengths_A": [2.842, 2.842, 3.6], "face": "(110)", "cells_in_the_ending": 1, "outer_planes_before_relaxing": "MnPd, MnPd at 2.0 Å", "on_the_relaxed_bare_face": "each element's outermost atom lies at a depth of 0.0 Å for Mn and 0.2 Å for Pd", "note": "The lattice lengths are the unstrained crystal's, and the bare levels the strained film's.", "bare_work_function_eV": 4.43}, "fit": "5 cells of MnPd(110) on 4 of BeS(110), with [001] along [1-10], in 66.9 Å² and 148 atoms; the film is strained by −3.2% and −4.4% in the plane and +4.2% along its normal", "values": {"electron_barrier_eV": 1.66, "hole_barrier_eV": 2.42, "work_of_separation_J_per_m2": 1.16, "shortest_distance_across_A": 2.31, "interface_dipole_eV": -0.33}, "standard_errors": {}, "definitions": {"electron_barrier_eV": "The substrate's conduction edge less the Fermi level.", "hole_barrier_eV": "The Fermi level less the substrate's valence edge.", "work_of_separation_J_per_m2": "The energy to part the interface into two relaxed slabs, with the film still strained.", "shortest_distance_across_A": "The shortest distance between an atom of the substrate and one of the film.", "interface_dipole_eV": "How far joining raises the film's levels against the substrate's, from where a common vacuum level puts them."}, "search": ["the learned potential PET-MAD, with D3's dispersion, relaxed 32 placings, and has a work of separation of 1.53 J/m² for this one", "BeS ends, before relaxing and in one cell of its face, in BeS, BeS at 1.7 Å", "MnPd ends, before relaxing and in one cell of its face, in MnPd, MnPd at 2.0 Å", "MnPd's (110) is (100) on the fcc-like axes that are often used for it", "the potential has no spin, and was given V in place of Mn", "in the search, magnetic MnPd kept its bulk's structure throughout"], "other_endings": [], "bonding": "shortest distance across 2.31 Å (Mn–S, the film's atom first); contacts within 1.17 times their covalent radii and 0.7 Å of both atoms' shortest: Mn–S 6.0 per nm² at 2.31–2.54 Å, Pd–Be 4.5 per nm² at 2.38–2.47 Å, Mn–Be 3.0 per nm² at 2.70–2.71 Å, Pd–S 1.5 per nm² at 2.85 Å", "magnetism": ["bulk MnPd is antiferromagnetic, with 4.1 µB on Mn, which came lowest from 6 collinear starts in VASP's r²SCAN before it was relaxed, by 89 meV for each magnetic atom; longer and non-collinear orders weren't tried, and the real crystal's may differ", "in our DFT code's spheres, which differ from VASP's, its magnetic atoms nearest the interface have 3.8 to 4.2 µB on Mn, against 4.2 µB on Mn at the bare face; inside the slab they have 4.0 µB on Mn", "MnPd's cells are counted as magnetic ones, and its slab's moments needn't cancel", "with spins started as in the bulk, the joined cell has −1.3 µB, and its parts −0.1"], "moments_of_the_structures_atoms_bohr_magnetons": [0.0, -0.0, 0.0, -0.0, -0.0, -0.0, -0.0, -0.0, -0.0, -0.0, -0.0, -0.0, -0.0, -0.0, 0.0, -0.0, -0.0, 0.0, -0.0, -0.0, -0.04, -0.0, 0.0, -0.0, 0.0, -0.0, 0.0, -0.0, 0.0, -0.0, -0.0, 0.0, 0.0, -0.0, -0.0, 0.0, 0.0, -0.0, -0.0, 0.0, 0.01, 0.0, -0.02, 0.02, 0.0, -0.0, 0.0, -0.0, -0.0, -0.0, 0.0, -0.0, -0.0, 0.0, 0.0, -0.0, -0.0, 0.0, 0.0, -0.0, -0.0, 0.0, 0.0, -0.0, -0.03, 0.0, 0.0, -0.0, 0.0, -0.0, -0.0, -0.0, -0.0, -0.0, -0.0, -0.0, -0.0, -0.0, -0.0, -0.0, -0.0, -0.0, -0.0, -0.0, -0.01, -0.0, -0.05, -0.03, -0.12, -4.2, 4.04, 0.04, -0.06, -4.03, 4.03, 0.06, -0.03, -4.01, 4.0, 0.09, -0.12, -4.2, 4.04, 0.04, -0.06, -4.02, 4.02, 0.04, -0.04, -4.03, 4.16, 0.07, -0.12, -4.2, 4.03, 0.04, -0.06, -4.02, 4.01, 0.04, -0.07, -4.03, 4.09, 0.11, -0.12, -4.2, 4.03, 0.04, -0.06, -4.02, 4.01, 0.06, -0.05, -4.01, 3.81, 0.14, -0.12, -4.2, 4.04, 0.04, -0.06, -4.02, 4.03, 0.07, -0.03, -4.02, 3.8, 0.15], "structure": {"cell_A": [[3.44, 0.0, 0.0], [0.0, 19.459, 0.0], [0.0, 0.0, 43.2]], "symbols": "Be S Be S Be S Be S Be S Be S Be S Be S Be S Be S Be S Be S Be S Be S Be S Be S Be S Be S Be S Be S Be S Be S Be S Be S Be S Be S Be S Be S Be S Be S Be S Be S Be S Be S Be S Be S Be S Be S Be S Be S Be S Be S Be S Be S Pd Mn Mn Pd Pd Mn Mn Pd Pd Mn Mn Pd Pd Mn Mn Pd Pd Mn Mn Pd Pd Mn Mn Pd Pd Mn Mn Pd Pd Mn Mn Pd Pd Mn Mn Pd Pd Mn Mn Pd Pd Mn Mn Pd Pd Mn Mn Pd Pd Mn Mn Pd Pd Mn Mn Pd Pd Mn Mn Pd", "substrate_atoms": 88, "positions_from_the_learned_potential_A": [[3.44, 19.12, 7.16], [1.72, 3.59, 6.67], [1.72, 2.43, 8.42], [0.0, 1.22, 8.48], [0.0, 19.46, 10.21], [1.72, 3.64, 10.18], [1.72, 2.43, 11.9], [0.0, 1.22, 11.9], [0.0, 0.0, 13.62], [1.72, 3.65, 13.62], [1.72, 2.43, 15.34], [0.0, 1.22, 15.34], [0.0, 0.0, 17.06], [1.72, 3.65, 17.06], [1.72, 2.43, 18.78], [0.0, 1.22, 18.78], [3.44, 19.43, 20.43], [1.72, 3.68, 20.5], [1.72, 2.34, 22.09], [3.44, 1.18, 22.14], [0.0, 19.34, 23.76], [1.72, 3.44, 23.85], [3.44, 4.53, 7.16], [1.72, 8.45, 6.67], [1.72, 7.3, 8.42], [0.0, 6.08, 8.48], [0.0, 4.86, 10.21], [1.72, 8.51, 10.18], [1.72, 7.3, 11.9], [0.0, 6.08, 11.9], [0.0, 4.86, 13.62], [1.72, 8.51, 13.62], [1.72, 7.3, 15.34], [0.0, 6.08, 15.34], [0.0, 4.86, 17.06], [1.72, 8.51, 17.06], [1.72, 7.3, 18.78], [0.0, 6.08, 18.78], [3.44, 4.9, 20.5], [1.72, 8.52, 20.54], [1.72, 7.34, 22.27], [3.44, 6.11, 22.32], [0.0, 4.64, 23.8], [1.72, 8.7, 23.97], [3.44, 9.39, 7.16], [1.72, 13.32, 6.67], [1.72, 12.16, 8.42], [0.0, 10.95, 8.48], [0.0, 9.73, 10.21], [1.72, 13.37, 10.18], [1.72, 12.16, 11.9], [0.0, 10.95, 11.9], [0.0, 9.73, 13.62], [1.72, 13.38, 13.62], [1.72, 12.16, 15.34], [0.0, 10.95, 15.34], [0.0, 9.73, 17.06], [1.72, 13.38, 17.06], [1.72, 12.16, 18.78], [0.0, 10.95, 18.78], [3.44, 9.75, 20.51], [1.72, 13.39, 20.47], [1.72, 12.19, 22.15], [0.0, 11.02, 22.22], [3.44, 9.97, 24.02], [1.72, 13.48, 23.79], [3.44, 14.26, 7.16], [1.72, 18.18, 6.67], [1.72, 17.03, 8.42], [0.0, 15.81, 8.48], [0.0, 14.59, 10.21], [1.72, 18.24, 10.18], [1.72, 17.03, 11.9], [0.0, 15.81, 11.9], [0.0, 14.59, 13.62], [1.72, 18.24, 13.62], [1.72, 17.03, 15.34], [0.0, 15.81, 15.34], [0.0, 14.59, 17.06], [1.72, 18.24, 17.06], [1.72, 17.03, 18.78], [0.0, 15.81, 18.78], [0.0, 14.59, 20.46], [1.72, 18.24, 20.46], [1.72, 16.97, 22.09], [3.44, 15.82, 22.17], [3.44, 14.66, 23.89], [1.72, 18.19, 23.75], [3.44, 9.99, 36.53], [1.72, 8.04, 36.53], [1.72, 9.99, 34.44], [3.44, 8.04, 34.44], [3.44, 9.99, 32.34], [1.72, 8.04, 32.34], [1.72, 9.99, 30.25], [3.44, 8.04, 30.25], [3.44, 9.99, 28.16], [1.72, 8.04, 28.16], [1.72, 9.99, 26.06], [3.44, 8.04, 26.06], [3.44, 6.1, 36.53], [1.72, 4.15, 36.53], [1.72, 6.1, 34.44], [3.44, 4.15, 34.44], [3.44, 6.1, 32.34], [1.72, 4.15, 32.34], [1.72, 6.1, 30.25], [3.44, 4.15, 30.25], [3.44, 6.1, 28.16], [1.72, 4.15, 28.16], [1.72, 6.1, 26.06], [3.44, 4.15, 26.06], [3.44, 2.2, 36.53], [1.72, 0.26, 36.53], [1.72, 2.2, 34.44], [3.44, 0.26, 34.44], [3.44, 2.2, 32.34], [1.72, 0.26, 32.34], [1.72, 2.2, 30.25], [3.44, 0.26, 30.25], [3.44, 2.2, 28.16], [1.72, 0.26, 28.16], [1.72, 2.2, 26.06], [3.44, 0.26, 26.06], [3.44, 17.77, 36.53], [1.72, 15.83, 36.53], [1.72, 17.77, 34.44], [3.44, 15.83, 34.44], [3.44, 17.77, 32.34], [1.72, 15.83, 32.34], [1.72, 17.77, 30.25], [3.44, 15.83, 30.25], [3.44, 17.77, 28.16], [1.72, 15.83, 28.16], [1.72, 17.77, 26.06], [3.44, 15.83, 26.06], [3.44, 13.88, 36.53], [1.72, 11.93, 36.53], [1.72, 13.88, 34.44], [3.44, 11.93, 34.44], [3.44, 13.88, 32.34], [1.72, 11.93, 32.34], [1.72, 13.88, 30.25], [3.44, 11.93, 30.25], [3.44, 13.88, 28.16], [1.72, 11.93, 28.16], [1.72, 13.88, 26.06], [3.44, 11.93, 26.06]], "relaxed_positions_A": [[3.44, 19.12, 7.16], [1.72, 3.59, 6.67], [1.72, 2.43, 8.42], [0.0, 1.22, 8.48], [0.0, 19.46, 10.21], [1.72, 3.64, 10.18], [1.72, 2.43, 11.9], [0.0, 1.22, 11.9], [0.0, 0.0, 13.62], [1.72, 3.65, 13.62], [1.72, 2.43, 15.34], [0.0, 1.22, 15.34], [0.0, 0.0, 17.06], [1.72, 3.65, 17.06], [1.72, 2.43, 18.78], [0.0, 1.22, 18.78], [3.44, 19.45, 20.49], [1.72, 3.68, 20.49], [1.72, 2.4, 22.15], [3.44, 1.23, 22.2], [-0.0, 19.42, 23.87], [1.72, 3.6, 23.89], [3.44, 4.53, 7.16], [1.72, 8.45, 6.67], [1.72, 7.3, 8.42], [0.0, 6.08, 8.48], [0.0, 4.86, 10.21], [1.72, 8.51, 10.18], [1.72, 7.3, 11.9], [0.0, 6.08, 11.9], [0.0, 4.86, 13.62], [1.72, 8.51, 13.62], [1.72, 7.3, 15.34], [0.0, 6.08, 15.34], [0.0, 4.86, 17.06], [1.72, 8.51, 17.06], [1.72, 7.3, 18.78], [0.0, 6.08, 18.78], [3.44, 4.88, 20.51], [1.72, 8.51, 20.51], [1.72, 7.31, 22.24], [3.44, 6.1, 22.28], [-0.0, 4.76, 23.87], [1.72, 8.56, 23.97], [3.44, 9.39, 7.16], [1.72, 13.32, 6.67], [1.72, 12.16, 8.42], [0.0, 10.95, 8.48], [0.0, 9.73, 10.21], [1.72, 13.37, 10.18], [1.72, 12.16, 11.9], [0.0, 10.95, 11.9], [0.0, 9.73, 13.62], [1.72, 13.38, 13.62], [1.72, 12.16, 15.34], [0.0, 10.95, 15.34], [0.0, 9.73, 17.06], [1.72, 13.38, 17.06], [1.72, 12.16, 18.78], [0.0, 10.95, 18.78], [3.44, 9.73, 20.51], [1.72, 13.37, 20.48], [1.72, 12.14, 22.17], [0.0, 10.95, 22.23], [3.44, 9.81, 24.0], [1.72, 13.37, 23.85], [3.44, 14.26, 7.16], [1.72, 18.18, 6.67], [1.72, 17.03, 8.42], [0.0, 15.81, 8.48], [0.0, 14.59, 10.21], [1.72, 18.24, 10.18], [1.72, 17.03, 11.9], [0.0, 15.81, 11.9], [0.0, 14.59, 13.62], [1.72, 18.24, 13.62], [1.72, 17.03, 15.34], [0.0, 15.81, 15.34], [0.0, 14.59, 17.06], [1.72, 18.24, 17.06], [1.72, 17.03, 18.78], [0.0, 15.81, 18.78], [0.0, 14.59, 20.51], [1.72, 18.24, 20.47], [1.72, 16.97, 22.14], [3.44, 15.79, 22.23], [3.44, 14.61, 23.99], [1.72, 18.27, 23.73], [3.44, 9.97, 36.55], [1.72, 8.03, 36.55], [1.72, 9.97, 34.46], [3.44, 8.03, 34.46], [3.44, 9.97, 32.37], [1.72, 8.03, 32.37], [1.72, 9.98, 30.27], [3.44, 8.04, 30.27], [3.44, 9.98, 28.18], [1.72, 8.03, 28.18], [1.72, 9.97, 26.08], [3.44, 7.99, 26.17], [3.44, 6.08, 36.55], [1.72, 4.14, 36.55], [1.72, 6.08, 34.46], [3.44, 4.14, 34.46], [3.44, 6.08, 32.37], [1.72, 4.14, 32.37], [1.72, 6.08, 30.27], [3.44, 4.14, 30.3], [3.44, 6.09, 28.2], [1.72, 4.12, 28.21], [1.72, 6.07, 26.01], [3.44, 4.18, 26.21], [3.44, 2.19, 36.55], [1.72, 0.25, 36.55], [1.72, 2.19, 34.46], [3.44, 0.25, 34.46], [3.44, 2.19, 32.37], [1.72, 0.25, 32.37], [1.72, 2.19, 30.26], [3.44, 0.25, 30.3], [3.44, 2.21, 28.18], [1.72, 0.24, 28.21], [1.72, 2.13, 25.93], [3.44, 0.24, 26.24], [3.44, 17.76, 36.55], [1.72, 15.81, 36.55], [1.72, 17.76, 34.46], [3.44, 15.81, 34.46], [3.44, 17.76, 32.37], [1.72, 15.81, 32.37], [1.72, 17.75, 30.26], [3.44, 15.8, 30.29], [3.44, 17.75, 28.21], [1.72, 15.81, 28.17], [1.72, 17.75, 25.99], [3.44, 15.82, 26.15], [3.44, 13.87, 36.55], [1.72, 11.92, 36.55], [1.72, 13.87, 34.46], [3.44, 11.92, 34.46], [3.44, 13.87, 32.37], [1.72, 11.92, 32.37], [1.72, 13.86, 30.26], [3.44, 11.91, 30.27], [3.44, 13.84, 28.19], [1.72, 11.93, 28.09], [1.72, 13.91, 26.11], [3.44, 11.84, 25.97]], "largest_force_eV_per_A": 0.06}, "run_times": ["structure search with the learned potential PET-MAD and D3 (148 atoms): 198 s on 16 vCPUs (Intel Xeon).", "r²SCAN+rVV10 potentials and edges of a bulk crystal in our DFT code (2 atoms): 4 s on 16 vCPUs (AMD EPYC).", "HSE06 band edges of a bulk crystal in our DFT code (2 atoms): 6 s on 16 vCPUs (AMD EPYC).", "r²SCAN+rVV10 relaxation of a slab in our DFT code, 3 runs (60 to 148 atoms): 63 to 2,702 s each on 16 vCPUs (AMD EPYC).", "r²SCAN+rVV10 single point of a slab in our DFT code (148 atoms): 478 s on 60 vCPUs (AMD EPYC).", "r²SCAN+rVV10 single point of a slab in our DFT code, 2 runs (60 to 88 atoms): 28 to 108 s each on 16 vCPUs (AMD EPYC, Intel Xeon)."]}